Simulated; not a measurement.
{"formula": "BaNbO2(AsO4)", "space_group": "P2_1/c", "property": "orbital make-up of the electronic states", "method": {"name": "r²SCAN, with Löwdin's projections of the states", "program": "our DFT code", "known_error": "In our tests on 61 crystals, our DFT code and VASP agreed within 0.05 eV on a centre and 1 point on a share nine times in ten, but another choice of orbitals often changes a share by 10 to 60% of itself, and typically moves a centre by 0.1 eV, or by 0.3 for an early metal's d and 0.7 for a metal's p."}, "notes": ["Our DFT code projects the states on free atoms' orbitals, made orthogonal by Löwdin's method, and our own script averages over energy, so counts and shares are approximate.", "A shell's centre is the mean energy of the middle 80% of its filled states, over all its element's atoms, and its marks are the means around their 10% and 90% points. Its count includes its share of the bonds, so a formally empty shell has one too.", "What a shell has below the lowest energy that is counted, as in the 2s bands of N, O and F, is left out, so its count can be short.", "Energies are from the valence-band top, and states are counted down to −12 eV, or −17 for Ba 5p and As 4s. A shell may have gaps between its marks, so its centre is a mean and needn't be a level. Weight in a distant band can pull a mark far out, and the centre too.", "The shares of the highest filled and the lowest empty state are means over any states that are degenerate with them. Those within 0.3 eV can differ, since a flatter band nearby can outweigh that state.", "The rest of the states lies in shells that aren't named, such as most elements' outer s, or in no orbital, as between the atoms. Most metals' empty p shells aren't projected on, so their neighbours' counts and shares take in part of that weight.", "The empty d shell of Ba is projected on for the shares, and not for the counts.", "The d shell of Ba is wide enough to take in part of the neighbours' states, so its weight in the filled states can be too high.", "These states are calculated without spin–orbit coupling, which would split Ba 5p.", "The remaining notes are on the crystal's structure and ground state.", "In a wide-gap oxide of Ti, V, Nb, Ta, Mo or W, the gap in r²SCAN is typically 0 to 15% below the measured edge of absorption, by our tests."], "values": {"filled_shells": {"Ba 5p": {"electrons_per_atom": 5.9, "centre_eV": -9.77, "lower_mark_eV": -9.9, "upper_mark_eV": -8.5}, "Nb 4d": {"electrons_per_atom": 2.6, "centre_eV": -2.96, "lower_mark_eV": -5.2, "upper_mark_eV": -1.3}, "As 4s": {"electrons_per_atom": 0.5, "centre_eV": -8.07, "lower_mark_eV": -9.1, "upper_mark_eV": -7.1}, "As 4p": {"electrons_per_atom": 1.2, "centre_eV": -4.53, "lower_mark_eV": -5.6, "upper_mark_eV": -2.2}, "O 2p": {"electrons_per_atom": 5.0, "centre_eV": -1.97, "lower_mark_eV": -5.1, "upper_mark_eV": -0.4}}, "shares_within_0.3_eV_of_the_valence_band_top_percent": {"O 2p": 96, "Nb 4d": 1, "Ba 5d": 1, "the rest": 2}, "shares_within_0.3_eV_of_the_conduction_band_bottom_percent": {"Nb 4d": 70, "O 2p": 20, "As 4s": 3, "Ba 5d": 2, "As 4p": 1, "the rest": 5}, "shares_of_the_highest_filled_state_percent": {"O 2p": 96, "Nb 4d": 1, "the rest": 3}, "shares_of_the_lowest_empty_state_percent": {"Nb 4d": 70, "O 2p": 18, "As 4s": 3, "Ba 5d": 2, "the rest": 5}}, "structure": {"cell": {"a": 5.97, "b": 10.432, "c": 9.033, "beta": 91.77}, "sites": [["Ba", "4e", 0.1283, 0.1959, 0.4267], ["Nb", "4e", 0.3489, 0.5955, 0.4095], ["As", "4e", 0.3388, 0.6046, 0.7884], ["O", "4e", 0.0851, 0.6491, 0.3356], ["O", "4e", 0.1224, 0.5677, 0.8898], ["O", "4e", 0.2574, 0.6592, 0.6167], ["O", "4e", 0.3299, 0.0749, 0.9665], ["O", "4e", 0.4881, 0.0352, 0.2756], ["O", "4e", 0.4924, 0.2205, 0.6357]], "relaxed_in": "r²SCAN", "starting_structure": "a guess, made by putting other elements into another crystal's structure, and relaxing or resizing it with learned potentials"}, "ground_state": {"method": "r²SCAN", "program": "our DFT code", "energy_above_hull_meV_per_atom": 0, "magnetic_order": "none"}, "notes_on_the_results": {"notes": ["The highest energy at which Ba 5p holds most of the states is −9.56 eV, and the next band begins 1.20 eV above that."]}, "run_times": {"this_property": ["Our DFT code, r²SCAN single point with density of states, 2 runs (36 atoms, 45 k-points, 360-point k-mesh for the density of states): 1.7 min each on 16 vCPUs (AMD EPYC).", "Of these, the runs added for the analysis of the shells (methods run: r²SCAN) used 27 vCPU-minutes.", "Of these, the runs added for the analysis of the band edges (methods run: r²SCAN) used 27 vCPU-minutes.", "A calculation may also rest on runs that weren't added for it."]}}